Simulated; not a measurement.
{"formula": "Fr2NaIrF6", "space_group": "Fm-3m", "property": "effective masses", "method": {"name": "r²SCAN without spin–orbit coupling or phonons, as the bare bands' conductivity masses, averaged over each edge's carriers at 300 K", "program": "The DFT code and BoltzTraP2 26.3.1"}, "notes": ["The distance to the next band is the least at one k-point, among the states within 0.1 eV of the edge.", "Spin–orbit coupling on its heavy atoms can change the masses markedly.", "The remaining notes are on the crystal's structure and ground state.", "Nearly all the compounds of Fr from which the hull is built are copies of like elements' compounds, so a missing competing phase is likelier than usual.", "In our tests on compounds of Rh, Ir, Pd, Pt or Au with oxygen or a halogen, the gap in r²SCAN was typically 30 to 50% narrower than HSE06's, which may itself be too wide.", "With spin–orbit coupling a gap in r²SCAN is usually too narrow, so it needn't be nearer the real one than the gap without."], "caution": "Some of these results are doubtful; see the notes after them.", "values": {"electron_mass_mₑ": 2.0, "electron_density_of_states_mass_mₑ": 3.8, "effective_density_of_conduction_states_at_300_K_per_cm3": 1.9e+20, "conduction_bottom_at": "X", "distance_to_the_next_conduction_band_eV": 0.34, "hole_mass_mₑ": 26, "hole_density_of_states_mass_mₑ": 43, "effective_density_of_valence_states_at_300_K_per_cm3": 7.1e+21, "valence_top_at": "W", "distance_to_the_next_valence_band_eV": 0.0}, "structure": {"cell": {"a": 8.887}, "sites": [["Fr", "8c", 0.25, 0.25, 0.25], ["Na", "4a", 0, 0, 0], ["Ir", "4b", 0.5, 0.5, 0.5], ["F", "24e", 0.271, 0, 0]], "relaxed_in": "r²SCAN", "starting_structure": "a guess, made by putting other elements into another crystal's structure, with its cell estimated from like compounds, by learned potentials and a fit to DFT's volumes"}, "ground_state": {"method": "r²SCAN", "program": "dft", "energy_above_hull_meV_per_atom": 2, "magnetic_order": "none"}, "notes_on_the_results": {"notes": ["The valence band comes within 0.02 eV of its top at X too."], "on_the_method": {"known_error": "We have no test on bands as narrow as its holes', whose masses depend strongly on the functional, and whose real carriers often hop as small polarons."}}, "run_times": {"this_property": ["r²SCAN single point with band energies, 4 runs (10 atoms, 4×4×4 k-mesh): from 4 s (bands at 1 k-point) to 11 s (bands at 27 k-points) on 4 vCPUs, summing to 36 s.", "r²SCAN single point with band energies, 2 runs (10 atoms, 4×4×4 k-mesh, bands at 320 k-points): 8 to 17 s each on 16 vCPUs.", "BoltzTraP2, band interpolation and Boltzmann transport (10 atoms, 5 bands, 102 irreducible k-points): 8 s on 4 vCPUs (AMD EPYC).", "Together these used 9.6 vCPU-minutes."]}}